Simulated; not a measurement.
{"property": "segregation of a dopant, solute or vacancy to a planar fault", "host": "Ti", "host_structure": "hcp", "fault": "top of the slip by 1/3[-1 2 -1 0] on (1 0 -1 0)", "guest": "V on a site of Ti", "series": ["Guests on sites of Ti at the top of the slip by 1/3[-1 2 -1 0] on (1 0 -1 0) in hcp Ti"], "definition": "A segregation energy is that of the cell with the guest at a site, less that with it at the reference, 11.1 Å from the fault's middle. A negative one means that the fault binds the guest. The crystal has slipped by 0.35 of the vector, where its energy is highest, so a negative one lowers the barrier to slip.", "method": "r²SCAN, with plane waves and PAW, in a fixed periodic cell of 144 sites, in which the faults lie 23 Å apart and the guest 11.0 Å from its images. The learned potential PET-MAD, which knows no charge, relaxed 15 starts, with the guest or its neighbours pushed off each site. r²SCAN relaxed every atom, from each ideal site, keeping each start's symmetry, with each atomic plane's centre held sideways. The plane waves faded out smoothly about a cutoff of 390 eV, with Gaussian smearing of 0.2 eV, and energies are taken to zero width. It was relaxed on 3×3×1 k-points, and its energy is on 6×6×2. The DFT code's search for lower electronic states ran on each final structure, on the coarser mesh, and included magnetic ones. PBEsol and RPBE repeated the main sites as single points on r²SCAN's structures, at 360 and 360 eV. The structures were scaled by 0.989 for PBEsol and 1.011 for RPBE, which brings the pure host to that functional's own volume. There is no spin–orbit coupling, and no vibration or temperature. Neighbours are listed out to 3.51 Å, or to 1.22 times the nearest one's distance if that is more.", "known_errors": "These segregation energies haven't been checked against measurements. Wider or longer cells, or denser k-meshes, moved the energies of ten substitutional solutes in nonmagnetic elemental metals by 0.005 eV (5%) on average, and at most by 0.02. Larger cells weren't tried in compounds. A search with three times the starts and no symmetry changed one of 13 cases drawn at random, none of them an interstitial, by over 0.01 eV. That was Ni in TiN, by 0.06, which can leave its site in several directions. A metal's expansion is an estimate, corrected by the finer mesh's stress and a guessed stiffness, and can differ by 0.05 Å from its relaxed structure's.", "doubts": ["Some of these results are doubtful; see the notes after them."], "segregation_energy_on_the_site_nearest_the_fault's_middle_eV": {"PBEsol": -0.065, "RPBE": -0.102}, "sites": [{"height_ang": -0.81, "segregation_energy_eV": {"PBEsol": -0.065, "RPBE": -0.102}, "r2SCAN": {"without_the_guest": {"neighbours_ang": "1 Ti at 2.703, 6 Ti at 2.935, 2 Ti at 2.994, 2 Ti at 3.014, 2 Ti at 3.416", "moment_muB": -0.44}, "neighbours_ang": "1 Ti at 2.608, 1 Ti at 2.843, 2 Ti at 2.887, 2 Ti at 2.927, 3 Ti at 2.949, 1 Ti at 2.985, 1 Ti at 3.004, 2 Ti at 3.501", "move_off_the_site_ang": 0.05, "moment_muB": 2.01}}, {"height_ang": -1.85, "segregation_energy_eV": {"PBEsol": -0.144, "RPBE": -0.145}, "r2SCAN": {"without_the_guest": {"neighbours_ang": "1 Ti at 2.703, 2 Ti at 2.801, 2 Ti at 2.898, 6 Ti at 2.935", "moment_muB": 0.41}, "neighbours_ang": "1 Ti at 2.650, 1 Ti at 2.718, 2 Ti at 2.746, 1 Ti at 2.822, 1 Ti at 2.896, 2 Ti at 2.901, 2 Ti at 2.964, 1 Ti at 3.050", "move_off_the_site_ang": 0.16, "moment_muB": 1.82}}, {"height_ang": -3.42, "r2SCAN": {"without_the_guest": {"neighbours_ang": "2 Ti at 2.801, 4 Ti at 2.898, 2 Ti at 2.936, 2 Ti at 2.957, 2 Ti at 2.994", "moment_muB": 0.0}, "neighbours_ang": "2 Ti at 2.702, 2 Ti at 2.877, 2 Ti at 2.917, 3 Ti at 2.923, 1 Ti at 2.965, 2 Ti at 3.032", "move_off_the_site_ang": 0.11, "moment_muB": 1.8}}, {"height_ang": -9.42, "r2SCAN": {"without_the_guest": {"neighbours_ang": "2 Ti at 2.866, 4 Ti at 2.879, 6 Ti at 2.936", "moment_muB": -0.01}, "neighbours_ang": "2 Ti at 2.790, 2 Ti at 2.855, 4 Ti at 2.892, 2 Ti at 2.910, 2 Ti at 2.992", "move_off_the_site_ang": 0.1, "moment_muB": 1.78}}, {"height_ang": 11.1, "role": "the reference", "stands_at_eV": 0.0, "r2SCAN": {"without_the_guest": {"neighbours_ang": "2 Ti at 2.866, 4 Ti at 2.876, 4 Ti at 2.936, 2 Ti at 2.943", "moment_muB": -0.0}, "neighbours_ang": "2 Ti at 2.789, 2 Ti at 2.864, 4 Ti at 2.888, 2 Ti at 2.910, 2 Ti at 2.997", "move_off_the_site_ang": 0.1, "moment_muB": 1.78}}], "clean_fault_r2SCAN": {"energy_mJ_per_m2": 294, "expansion_along_the_normal_ang": 0.18, "volume_for_each_site_ang3": 17.45}, "perfect_crystal_r2SCAN": {"space_group": "P6_3/mmc (194)", "unstrained_cell_to_which_the_indices_refer": {"a_ang": 2.936, "b_ang": 2.936, "c_ang": 4.639, "alpha": 90.0, "beta": 90.0, "gamma": 120.0}, "bulk_modulus_at_fixed_shape_and_sites_GPa": 117}, "structures_r2SCAN": {"about": "The atoms are those nearest the guest, in Å from it, with z along the fault's normal.", "cell_ang": [[5.872, -9.278, 0.0], [5.872, 9.278, 0.0], [0.44, 0.0, 23.067]], "at_a_height_of_-0.81_ang": ["V 0.000 0.000 0.000", "Ti 0.495 0.000 2.561", "Ti -2.842 0.000 0.075", "Ti 1.487 2.276 -0.971", "Ti 1.487 -2.276 -0.971", "Ti -1.412 2.326 -1.079", "Ti -1.412 -2.326 -1.079", "Ti -0.996 2.299 1.556", "Ti -0.996 -2.299 1.556", "Ti -1.406 0.000 -2.593", "Ti 2.983 0.000 0.115", "Ti 1.503 0.000 -2.601", "Ti 1.994 2.314 1.711", "Ti 1.994 -2.314 1.711", "Ti -2.449 0.000 2.698", "Ti 0.048 2.330 -3.553", "Ti 0.048 -2.330 -3.553", "Ti 3.457 0.000 2.733", "Ti 0.035 4.651 -0.050", "Ti 0.035 -4.651 -0.050", "Ti 0.476 2.308 4.223", "Ti 0.476 -2.308 4.223", "Ti -3.912 -2.322 1.668", "Ti -3.912 2.322 1.668", "Ti -4.315 -2.321 -1.013", "Ti -4.315 2.321 -1.013", "Ti -4.335 0.000 -2.583", "Ti -2.890 -2.317 -3.545", "Ti -2.890 2.317 -3.545", "Ti 4.433 0.000 -2.602"], "at_the_reference": ["V 0.000 0.000 0.000", "Ti 0.000 -2.304 -1.572", "Ti 0.000 2.304 -1.572", "Ti -1.475 0.000 -2.455", "Ti 1.476 0.000 -2.455", "Ti -1.440 -2.310 0.962", "Ti -1.440 2.310 0.962", "Ti 1.440 -2.311 0.962", "Ti 1.440 2.311 0.962", "Ti 2.908 0.000 0.090", "Ti -2.908 0.000 0.090", "Ti 1.430 0.000 2.633", "Ti -1.430 0.000 2.634", "Ti 2.942 -2.325 -1.584", "Ti 2.942 2.325 -1.584", "Ti -2.942 -2.325 -1.584", "Ti -2.942 2.325 -1.584", "Ti 0.000 -2.334 3.542", "Ti 0.000 2.334 3.542", "Ti 0.000 4.632 0.100", "Ti 0.000 -4.632 0.100", "Ti 1.464 -2.321 -4.125", "Ti 1.464 2.321 -4.125", "Ti -1.464 -2.321 -4.125", "Ti -1.464 2.321 -4.125", "Ti 0.000 0.000 -5.005", "Ti 4.401 0.000 -2.443", "Ti -4.402 0.000 -2.443", "Ti 4.397 -2.313 0.959", "Ti 4.397 2.313 0.959"]}, "notes_on_the_results": {"doubts": ["In r²SCAN the DFT code warned of cancelled_moments.", "In PBEsol the largest moments at the main sites are 0, 0.32 and 0 μB, unlike r²SCAN's, so its energies are of another magnetic state.", "In RPBE the largest moments at the main sites are 0.79, 1.36 and 0.83 μB, unlike r²SCAN's, so its energies are of another magnetic state.", "r²SCAN magnetised the whole cell, though the host isn't a magnet."]}, "run_times": ["r²SCAN relaxation of the perfect crystal, in the DFT code (2 atoms): 17 s on 8 vCPUs (AMD EPYC).", "r²SCAN single points of the perfect crystal, in the DFT code (18 atoms): 259 s on 8 vCPUs (AMD EPYC).", "r²SCAN relaxations and single points along a slip, in the DFT code, 2 runs (18 atoms): 1,032 to 3,156 s each on 16 vCPUs (AMD EPYC).", "a search of a guest's sites and forms on the learned potential PET-MAD (144 atoms): 37 s on 16 vCPUs (AMD EPYC).", "r²SCAN runs of the wide cell without a guest, in the DFT code, 2 runs (144 atoms): 251 to 595 s each on 16 vCPUs (AMD EPYC, Intel Xeon).", "r²SCAN relaxation and single point of a guest at one site, in the DFT code (144 atoms): 2,710 s on 32 vCPUs (AMD EPYC).", "r²SCAN relaxation and single point of a guest at one site, in the DFT code, 4 runs (144 atoms): 120 to 209 s each on one H100.", "PBEsol search for the perfect crystal's volume, in the DFT code (2 atoms): 5 s on 8 vCPUs (AMD EPYC).", "PBEsol single points on r²SCAN's structures, in the DFT code, 3 runs (144 atoms): 1,871 to 3,176 s each on 16 vCPUs (Intel Xeon).", "RPBE search for the perfect crystal's volume, in the DFT code (2 atoms): 7 s on 8 vCPUs (AMD EPYC).", "RPBE single points on r²SCAN's structures, in the DFT code, 3 runs (144 atoms): 1,334 to 4,339 s each on 16 vCPUs (AMD EPYC, Intel Xeon)."]}